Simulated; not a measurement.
{"formula": "TlInBr4", "space_group": "P2/c", "property": "Bader charges", "method": {"name": "r²SCAN+rVV10, with Bader's analysis of the density", "program": "our DFT code", "known_error": "In our tests on over 100 crystals, our DFT code's and VASP's mean charges of an element differed by 0.01 e in the median, and by about 0.3 e at most, in perchlorates, where our DFT code's match a calculation with all the electrons."}, "notes": ["A Bader charge is not an oxidation state: in a salt it's usually smaller, and in an alloy it also counts how the atoms share the space.", "Our own script averages the atoms' charges, and gives any maximum of the density on a bond between two like atoms of a non-metal or metalloid to those atoms.", "The values leave out spin–orbit coupling.", "The remaining notes are on the crystal's structure and ground state.", "Without spin–orbit coupling, the gap in r²SCAN+rVV10 of a halide of Tl or Pb is typically about 10% too narrow."], "structure": {"cell": {"a": 8.093, "b": 7.734, "c": 13.974, "beta": 105.86}, "sites": [["Tl", "2e", 0, 0.1071, 0.25], ["Tl", "2f", 0.5, 0.6198, 0.25], ["In", "4g", 0.2913, 0.215, 0.0475], ["Br", "4g", 0.1279, 0.4287, 0.1242], ["Br", "4g", 0.2095, 0.2369, 0.8602], ["Br", "4g", 0.2232, 0.0836, 0.5986], ["Br", "4g", 0.3948, 0.2898, 0.3869]], "relaxed_in": "r²SCAN+rVV10", "starting_structure": "a guess, made by putting other elements into another crystal's structure, and relaxing or resizing it with learned potentials"}, "values": {"mean_charges_e": {"Tl": 0.72, "In": 1.46, "Br": -0.54}, "mean_basin_volumes_Å3": {"Tl": 31.7, "In": 18.9, "Br": 39.7}}, "ground_state": {"method": "r²SCAN+rVV10", "program": "our DFT code", "energy_above_hull_meV_per_atom": 25, "magnetic_order": "none"}, "run_times": {"this_property": ["Our DFT code, r²SCAN+rVV10 single point with Bader charges (24 atoms, 48 k-points): 40 s on 16 vCPUs (Intel Xeon)."]}}